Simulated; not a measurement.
{"series": "The 180° wall on (21-30), an IDB* with a kink every 2½ cells, whose step moves those kinks, in AlN with about 25% of its Al replaced, in arrangement 3", "what_changes": "the guests", "about": "These values are gathered from the members' own records, and the series may have further members that aren't given here. A pair of members is compared in the methods that have both. The methods disagree on it if two put it in opposite orders, each by more than any stated margin, and it's otherwise too close to tell if one is within that margin. Signs are counted likewise. A percentage is null where the mean size is within the margin. Agreement between methods doesn't show that they're right.", "quantities": [{"quantity": "the wall's energy, in mJ/m²", "methods_and_checks": ["Plane-wave PAW DFT at 0 K in the DFT code. The structures are r²SCAN+rVV10's, and the other methods are single points on those, scaled to their own lattices. No directly measured wall energy was found to check these against."], "members": [{"member": "Ga", "r²SCAN+rVV10": 320.0, "r²SCAN": 304.0, "PBEsol": 310.0, "LDA": 329.0, "HSE06": 305.0}, {"member": "Sc", "r²SCAN+rVV10": 207.0, "r²SCAN": 197.0, "PBEsol": 198.0, "LDA": 208.0, "HSE06": 196.0}, {"member": "Y", "r²SCAN+rVV10": 158.0, "r²SCAN": 149.0, "PBEsol": 152.0, "LDA": 160.0, "HSE06": 146.0}], "agreement": {"margin": 10.0, "all methods": {"on_each_member's_sign": {"agree": 3, "disagree": 0}, "on_each_pair's_order": {"agree": 3, "disagree": 0}}, "r²SCAN against r²SCAN+rVV10": {"on_each_member's_sign": {"agree": 3, "disagree": 0}, "on_each_pair's_order": {"agree": 3, "disagree": 0}, "mean_difference": -11.7, "mean_absolute_difference_as_percent_of_the_mean_size": 5.1, "mean_absolute_difference_in_changes_between_members_as_percent_of_their_mean_size": 4.3}, "PBEsol against r²SCAN+rVV10": {"on_each_member's_sign": {"agree": 3, "disagree": 0}, "on_each_pair's_order": {"agree": 3, "disagree": 0}, "mean_difference": -8.33, "mean_absolute_difference_as_percent_of_the_mean_size": 3.6, "mean_absolute_difference_in_changes_between_members_as_percent_of_their_mean_size": 2.5}, "LDA against r²SCAN+rVV10": {"on_each_member's_sign": {"agree": 3, "disagree": 0}, "on_each_pair's_order": {"agree": 3, "disagree": 0}, "mean_difference": 4.0, "mean_absolute_difference_as_percent_of_the_mean_size": 1.8, "mean_absolute_difference_in_changes_between_members_as_percent_of_their_mean_size": 4.9}, "HSE06 against r²SCAN+rVV10": {"on_each_member's_sign": {"agree": 3, "disagree": 0}, "on_each_pair's_order": {"agree": 3, "disagree": 0}, "mean_difference": -12.7, "mean_absolute_difference_as_percent_of_the_mean_size": 5.5, "mean_absolute_difference_in_changes_between_members_as_percent_of_their_mean_size": 2.5}}}]}